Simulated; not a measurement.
{"formula": "Ca3La2Ag9", "space_group": "C222", "property": "plasma frequency and Fermi velocity", "method": {"name": "r²SCAN", "program": "The DFT code and BoltzTraP2 26.3.1", "known_error": "In our tests on 28 metals, its plasma frequencies missed the measured ones by 13% in the median and were mostly too high, most of all in the magnets Fe and FeSn, at 1.7 and 2.6 times the measured."}, "notes": ["BoltzTraP2 interpolated the bands from 740 irreducible k-points. The sums over the Fermi surface are at 300 K, without spin–orbit coupling. The plasma frequency is Drude's, unscreened. All electrons are taken to have one mean free path λ, which isn't calculated. Correlations that make electrons heavier are left out."], "structure": {"cell": {"a": 5.922, "b": 10.504, "c": 10.485}, "sites": [["Ca", "2a", 0, 0, 0], ["Ca", "2b", 0, 0.5, 0], ["Ca", "2c", 0.5, 0, 0.5], ["La", "4k", 0.25, 0.25, 0.7441], ["Ag", "2d", 0, 0, 0.5], ["Ag", "4k", 0.25, 0.25, 0.0654], ["Ag", "4k", 0.25, 0.25, 0.4417], ["Ag", "8l", 0.2322, 0.0594, 0.2554]], "relaxed_in": "r²SCAN", "starting_structure": "a guess, made by putting other elements into another crystal's structure, and relaxing or resizing it with learned potentials"}, "values": {"plasma_frequency_eV": 3.08, "rms_fermi_velocity_1e5_m_per_s": 3.95, "resistivity_times_mean_free_path_1e-16_ohm_m2": 22.3, "lowest_plasma_frequency_eV": 2.97, "highest_plasma_frequency_eV": 3.17, "resistivity_times_mean_free_path_along_best_axis_1e-16_ohm_m2": 21.1, "resistivity_times_mean_free_path_along_worst_axis_1e-16_ohm_m2": 24.0}, "ground_state": {"method": "r²SCAN", "program": "dft", "energy_above_hull_meV_per_atom": 95, "magnetic_order": "none"}, "notes_on_the_results": {"notes": ["The plasma frequency is 3.17 eV along a, 3.11 along b and 2.97 along c, with a root mean square of 3.08. On their own k-mesh, these sums have 0.54 states per eV and atom at the Fermi level.", "The resistivity times λ is 21.1 × 10⁻¹⁶ Ω m² along a, 22.0 along b and 24.0 along c, with a harmonic mean of 22.3."]}, "run_times": {"this_property": ["r²SCAN single point with band energies, 7 runs (14 atoms, 180 k-points): from 34 s (bands at 55 k-points) to 6.9 min (bands at 740 k-points) on 16 vCPUs (Intel Xeon), summing to 15 min.", "BoltzTraP2, band interpolation and Boltzmann transport, 4 runs (14 atoms, 8 bands): from 4 s (55 irreducible k-points) to 8 s (740 irreducible k-points) on 4 vCPUs (AMD EPYC), summing to 21 s.", "Together these used 4.1 vCPU-hours."]}}